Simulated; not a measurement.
{"material": "P-6m2 WC(10-11) on Pnma MoO₃(100)", "family": "metals on semiconductors and insulators", "design": {"substrate": "MoO3", "film": "WC", "fit": 1}, "method": "One abrupt interface between two stoichiometric slabs in vacuum, at 0 K, with the film strained to the substrate. Indices are on the axes of each space group's standard setting. Each crystal was relaxed beforehand in r²SCAN+rVV10 in VASP. The learned potential PET-MAD ranked its faces and endings, and with D3 chose the arrangement, and but for magnetic metals and some other magnets set the film's thinning and inner displacements and each slab's far face, which DFT holds as they are. r²SCAN+rVV10 in our DFT code (PAW, 480 eV, dipole correction) relaxed up to 6 Å on each side of the interface, and the same atoms of each slab alone, for up to three pairs of endings. The values are those of the pair with the highest work of separation less the cost of its two cuts, which is the potential's less what the bare slabs gain in DFT. Band edges are those of the unstrained bulk crystals in HSE06, plus any spin–orbit shift from r²SCAN in VASP, lined up by the atoms' potentials in each slab's middle, and followed to the interface along any field there.", "check_against_measurements": {"summary": "The barriers were compared with published measurements on 249 pairs, whatever face was measured and with a pair's two barriers related by its measured gap, and were 0.45 eV off for electrons and 0.53 for holes (root mean square), with the largest misses on wide gaps. Their differences between two substrates under one metal beat predicting none, though for electrons only narrowly without the gaps of over 5 eV, but those between two metals on one substrate didn't: they were 0.44 eV off against 0.38, though 70% of those measured at 0.2 eV or more had the right sign. The works were compared with those of 62 pairs, mostly from liquid drops on ceramics or glass and then raised by 28% (the median by which the solid metals' calculated surface energies exceed their liquids' measured surface tensions), and were 0.76 J/m² too high on average, most of all on nitrides, SiC and diamond, and their differences were worse than predicting none (1.04 against 0.54 J/m²). The dipole is unchecked. Where two metals' barriers were calculated to differ by 0.65 eV or more, the measured difference was typically a third of that, so a ranking of metals is the calculation's, and may not hold in real contacts. The 25 electron barriers that were calculated at 0.6 eV or less, with 1.5 eV or more for holes, were 0.5 eV too low on average. About a fifth of the library was added after this comparison: most of its magnets, ordered alloys and semimetals, every crystal of over 24 atoms, and those with Pr, Nd or a noble gas. Eleven electron barriers with those metals, seven of them Cr's, were then 0.77 eV off, or 0.43 without Cr on BN, which was 2.2 eV too low. Three more were stopped unfinished.", "properties": {"electron barrier": {"bar": "missed, with an error in a change of substrate of 0.63 eV, against a bar of 0.40 and 1.31 for predicting no change", "least_change_taken_as_resolved": "0.65 eV"}, "hole barrier": {"bar": "missed, with an error in a change of substrate of 0.80 eV, against a bar of 0.40 and 1.71 for predicting no change", "least_change_taken_as_resolved": "0.8 eV"}}, "failed": {"a barrier's change between two metals on one substrate": "an error of 0.44 eV, against a bar of 0.40 and 0.38 for predicting no change", "work of separation": "an error in a change of 1.04 J/m², against a bar of 0.45 and 0.54 for predicting no change"}}, "known_limit": "Against measurements of liquid metals on crystals with a gap, this method's works of separation did worse than predicting no change. They are those of ideal, clean faces, and can be many times the measured ones, above all on diamond, SiC and nitrides.", "warnings": ["Nothing tests how far the two crystals would react in time, or whether this interface could be grown. Other faces, endings or oxygen contents can give very different values."], "caution": "Some of these results are doubtful; see the notes after them.", "substrate": {"formula": "MoO3", "space_group": "Pnma", "lattice_lengths_A": [13.616, 3.687, 3.901], "face": "(100)", "cells_in_the_ending": 1, "outer_planes_before_relaxing": "O, MoO at 1.8 Å, O at 2.2 Å", "on_the_relaxed_bare_face": "each element's outermost atom lies at a depth of 0.0 Å for O and 1.7 Å for Mo", "hse06_gap_eV": 3.2, "r2scan_rvv10_gap_without_spin_orbit_coupling_eV": 2.25, "spin_orbit_coupling_included": true, "bare_ionisation_energy_eV": 9.57, "bare_electron_affinity_eV": 6.37}, "film": {"formula": "WC", "space_group": "P-6m2", "lattice_lengths_A": [2.905, 2.905, 2.833], "face": "(10-11)", "cells_in_the_ending": 1, "outer_planes_before_relaxing": "W, C at 0.3 Å, W at 1.9 Å, C at 2.2 Å", "on_the_relaxed_bare_face": "each element's outermost atom lies at a depth of 0.0 Å for W and 0.2 Å for C", "note": "The lattice lengths are the unstrained crystal's, and the bare levels the strained film's.", "bare_work_function_eV": 4.25}, "fit": "5 cells of WC(10-11) on 4 of MoO₃(100), with [10-1-2] along [001], in 57.5 Å² and 166 atoms; the film is strained by +3.0% and +1.5% in the plane and −1.0% along its normal", "values": {"electron_barrier_eV": 0.18, "hole_barrier_eV": 3.03, "work_of_separation_J_per_m2": 2.67, "shortest_distance_across_A": 1.83, "interface_dipole_eV": -2.3}, "standard_errors": {"electron_barrier_eV": 0.2, "hole_barrier_eV": 0.2, "interface_dipole_eV": 0.2}, "definitions": {"electron_barrier_eV": "The substrate's conduction edge less the Fermi level.", "hole_barrier_eV": "The Fermi level less the substrate's valence edge.", "work_of_separation_J_per_m2": "The energy to part the interface into two relaxed slabs, with the film still strained.", "shortest_distance_across_A": "The shortest distance between an atom of the substrate and one of the film.", "interface_dipole_eV": "How far joining raises the film's levels against the substrate's, from where a common vacuum level puts them.", "standard_errors": "Rough allowances for tied endings, a field in a slab, charge in r²SCAN's bands or a semimetal's gap on the k-mesh. They aren't statistical, and leave out the method's own error."}, "search": ["the learned potential PET-MAD, with D3's dispersion, relaxed 32 placings, and has a work of separation of 2.63 J/m² for this one", "MoO₃ ends, before relaxing and in one cell of its face, in O, MoO at 1.8 Å, O at 2.2 Å", "WC ends, before relaxing and in one cell of its face, in W, C at 0.3 Å, W at 1.9 Å, C at 2.2 Å"], "other_endings": [], "bonding": "shortest distance across 1.83 Å (W–O, the film's atom first); contacts within 1.17 times their covalent radii and 0.7 Å of both atoms' shortest: W–O 10.4 per nm² at 1.83–2.12 Å", "structure": {"cell_A": [[0.0, 7.803, 0.0], [-7.374, -3.901, 0.0], [0.0, 0.0, 46.08]], "symbols": "O Mo O O O O Mo O O Mo O O O O Mo O O Mo O O O O Mo O O Mo O O O O Mo O O Mo O O O O Mo O O Mo O O O O Mo O O Mo O O O O Mo O O Mo O O O O Mo O O Mo O O O O Mo O O Mo O O O O Mo O O Mo O O O O Mo O O Mo O O O O Mo O C W C W C W C W C W C W C W C W C W C W C W C W C W C W C W C W C W C W C W C W C W C W C W C W C W C W C W C W C W C W C W C W C W C W C W", "substrate_atoms": 96, "positions_from_the_learned_potential_A": [[-2.77, 0.11, 6.52], [-2.77, 0.28, 8.18], [-2.77, 2.02, 8.4], [-0.93, -0.02, 8.72], [-2.77, 3.9, 10.56], [-0.93, 1.88, 10.86], [-0.92, 3.61, 11.09], [-0.92, 3.77, 12.75], [-2.77, 1.82, 13.34], [-2.77, 1.65, 15.01], [-2.77, 3.82, 15.23], [-0.92, 1.95, 15.54], [-2.77, 1.95, 17.36], [-0.92, 0.08, 17.67], [-0.92, 2.25, 17.89], [-0.92, 2.08, 19.56], [-2.77, 0.13, 20.15], [-2.76, 0.27, 21.81], [-2.76, 2.03, 22.04], [-0.92, 0.02, 22.55], [-2.76, 3.92, 24.04], [-0.92, 1.86, 24.61], [-0.93, 3.6, 24.5], [-1.25, 3.91, 26.3], [-2.77, 4.01, 6.52], [-2.77, 4.18, 8.18], [-2.77, 5.92, 8.4], [-0.93, 3.89, 8.72], [-2.77, 0.0, 10.56], [-0.93, 5.78, 10.86], [-0.92, -0.29, 11.09], [-0.92, -0.13, 12.75], [-2.77, 5.72, 13.34], [-2.77, 5.55, 15.01], [-2.77, -0.08, 15.23], [-0.92, 5.85, 15.54], [-2.77, 5.85, 17.36], [-0.92, 3.98, 17.67], [-0.92, 6.15, 17.89], [-0.92, 5.99, 19.56], [-2.77, 4.04, 20.15], [-2.76, 4.19, 21.81], [-2.76, 5.95, 22.05], [-0.87, 3.92, 22.42], [-2.76, 0.02, 24.47], [-0.91, 5.78, 24.52], [-0.92, -0.3, 24.69], [-1.22, -0.15, 26.66], [-6.45, 4.01, 6.52], [-6.45, 4.18, 8.18], [-6.46, -1.89, 8.4], [-4.61, 3.89, 8.72], [-6.46, 0.0, 10.56], [-4.61, -2.02, 10.86], [-4.61, -0.29, 11.09], [-4.61, -0.13, 12.75], [-6.45, -2.08, 13.34], [-6.45, -2.25, 15.01], [-6.45, -0.08, 15.23], [-4.61, -1.95, 15.54], [-6.45, -1.95, 17.36], [-4.61, 3.98, 17.67], [-4.61, -1.65, 17.89], [-4.61, -1.82, 19.56], [-6.45, 4.04, 20.15], [-6.47, 4.17, 21.8], [-6.45, -1.87, 22.08], [-4.65, 3.92, 22.42], [-6.45, -0.02, 24.64], [-4.6, -2.02, 24.52], [-4.59, -0.3, 24.69], [-4.3, -0.15, 26.66], [-6.45, 0.11, 6.52], [-6.45, 0.28, 8.18], [-6.46, 2.02, 8.4], [-4.61, -0.02, 8.72], [-6.46, 3.9, 10.56], [-4.61, 1.88, 10.86], [-4.61, 3.61, 11.09], [-4.61, 3.77, 12.75], [-6.45, 1.82, 13.34], [-6.45, 1.65, 15.01], [-6.45, 3.82, 15.23], [-4.61, 1.95, 15.54], [-6.45, 1.95, 17.36], [-4.61, 0.08, 17.67], [-4.61, 2.25, 17.89], [-4.61, 2.08, 19.56], [-6.45, 0.13, 20.15], [-6.42, 0.27, 21.8], [-6.44, 2.03, 22.08], [-4.6, 0.02, 22.55], [-6.44, 3.89, 24.63], [-4.6, 1.86, 24.61], [-4.59, 3.6, 24.5], [-4.28, 3.91, 26.3], [-2.77, 3.13, 39.56], [-4.24, 1.59, 39.27], [-2.77, 1.01, 37.74], [-2.77, 3.24, 37.46], [-4.24, 2.71, 35.87], [-2.77, 1.06, 35.57], [-4.24, 0.55, 34.01], [-4.24, 2.78, 33.7], [-2.77, 2.26, 32.15], [-4.24, 0.6, 31.83], [-4.24, 4.0, 30.34], [-2.76, 2.32, 29.95], [-4.23, 1.83, 28.47], [-5.68, 0.15, 28.15], [-1.3, 7.03, 39.56], [-2.77, 5.49, 39.27], [-1.29, 4.91, 37.74], [-1.29, -0.66, 37.46], [-2.77, -1.19, 35.87], [-1.29, 4.97, 35.57], [-2.77, 4.45, 34.01], [-2.77, -1.12, 33.7], [-1.29, 6.17, 32.15], [-2.77, 4.5, 31.84], [-2.76, 0.08, 30.25], [-1.29, 6.2, 29.93], [-2.76, 5.68, 28.44], [-4.28, 4.02, 28.13], [-7.19, -0.77, 39.56], [-1.29, 1.59, 39.27], [-7.19, -2.89, 37.74], [-7.19, -0.66, 37.46], [-1.29, 2.71, 35.87], [-7.19, -2.84, 35.57], [-1.29, 0.55, 34.01], [-1.29, 2.78, 33.7], [-7.19, -1.63, 32.15], [-1.29, 0.6, 31.82], [-1.29, 4.0, 30.34], [-7.19, -1.58, 29.94], [-1.3, 1.83, 28.47], [-2.76, 0.15, 28.07], [-5.72, 3.13, 39.56], [-7.19, 1.59, 39.27], [-5.72, 1.01, 37.74], [-5.72, 3.24, 37.46], [-7.19, 2.71, 35.87], [-5.72, 1.06, 35.57], [-7.19, 0.55, 34.01], [-7.19, 2.78, 33.7], [-5.72, 2.27, 32.15], [-7.19, 0.61, 31.84], [-7.21, 3.99, 30.27], [-5.71, 2.32, 29.94], [-7.16, 1.77, 28.44], [-1.25, 4.02, 28.13], [-4.24, -0.77, 39.56], [-5.71, -2.31, 39.27], [-4.24, 4.91, 37.74], [-4.24, -0.66, 37.46], [-5.72, -1.19, 35.87], [-4.24, 4.97, 35.57], [-5.72, 4.45, 34.01], [-5.72, -1.12, 33.7], [-4.24, -1.63, 32.15], [-5.72, 4.51, 31.84], [-5.7, 0.09, 30.27], [-4.23, -1.6, 29.93], [-5.74, -2.13, 28.43], [-7.22, -3.75, 28.15]], "relaxed_positions_A": [[-2.77, 0.11, 6.52], [-2.77, 0.28, 8.18], [-2.77, 2.02, 8.4], [-0.93, -0.02, 8.72], [-2.77, 3.9, 10.56], [-0.93, 1.88, 10.86], [-0.92, 3.61, 11.09], [-0.92, 3.77, 12.75], [-2.77, 1.82, 13.34], [-2.77, 1.65, 15.01], [-2.77, 3.82, 15.23], [-0.92, 1.95, 15.54], [-2.77, 1.95, 17.36], [-0.92, 0.08, 17.67], [-0.92, 2.25, 17.89], [-0.92, 2.08, 19.56], [-2.77, 0.13, 20.15], [-2.77, -0.0, 21.82], [-2.77, 2.05, 22.03], [-0.9, 0.05, 22.55], [-2.77, 4.01, 24.07], [-0.92, 1.93, 24.57], [-0.92, 3.65, 24.48], [-1.16, 3.96, 26.31], [-2.77, 4.01, 6.52], [-2.77, 4.18, 8.18], [-2.77, 5.92, 8.4], [-0.93, 3.89, 8.72], [-2.77, 0.0, 10.56], [-0.93, 5.78, 10.86], [-0.92, -0.29, 11.09], [-0.92, -0.13, 12.75], [-2.77, 5.72, 13.34], [-2.77, 5.55, 15.01], [-2.77, -0.08, 15.23], [-0.92, 5.85, 15.54], [-2.77, 5.85, 17.36], [-0.92, 3.98, 17.67], [-0.92, 6.15, 17.89], [-0.92, 5.99, 19.56], [-2.77, 4.04, 20.15], [-2.77, 3.89, 21.81], [-2.77, 5.97, 22.03], [-0.86, 3.97, 22.43], [-2.77, 0.12, 24.36], [-0.91, 5.86, 24.56], [-0.94, -0.24, 24.69], [-1.25, -0.03, 26.64], [-6.45, 4.01, 6.52], [-6.45, 4.18, 8.18], [-6.46, -1.89, 8.4], [-4.61, 3.89, 8.72], [-6.46, 0.0, 10.56], [-4.61, -2.02, 10.86], [-4.61, -0.29, 11.09], [-4.61, -0.13, 12.75], [-6.45, -2.08, 13.34], [-6.45, -2.25, 15.01], [-6.45, -0.08, 15.23], [-4.61, -1.95, 15.54], [-6.45, -1.95, 17.36], [-4.61, 3.98, 17.67], [-4.61, -1.65, 17.89], [-4.61, -1.82, 19.56], [-6.45, 4.04, 20.15], [-6.49, 4.17, 21.8], [-6.47, -1.85, 22.07], [-4.67, 3.97, 22.43], [-6.45, 0.07, 24.63], [-4.63, -1.94, 24.56], [-4.6, -0.24, 24.7], [-4.3, -0.03, 26.64], [-6.45, 0.11, 6.52], [-6.45, 0.28, 8.18], [-6.46, 2.02, 8.4], [-4.61, -0.02, 8.72], [-6.46, 3.9, 10.56], [-4.61, 1.88, 10.86], [-4.61, 3.61, 11.09], [-4.61, 3.77, 12.75], [-6.45, 1.82, 13.34], [-6.45, 1.65, 15.01], [-6.45, 3.82, 15.23], [-4.61, 1.95, 15.54], [-6.45, 1.95, 17.36], [-4.61, 0.08, 17.67], [-4.61, 2.25, 17.89], [-4.61, 2.08, 19.56], [-6.45, 0.13, 20.15], [-6.42, 0.26, 21.8], [-6.45, 2.05, 22.06], [-4.63, 0.05, 22.54], [-6.46, 3.97, 24.63], [-4.63, 1.93, 24.56], [-4.61, 3.65, 24.48], [-4.37, 3.96, 26.31], [-2.77, 3.25, 39.53], [-4.24, 1.71, 39.24], [-2.77, 1.13, 37.71], [-2.77, 3.36, 37.43], [-4.24, 2.83, 35.84], [-2.77, 1.18, 35.54], [-4.24, 0.66, 33.98], [-4.24, 2.9, 33.67], [-2.77, 2.39, 32.12], [-4.24, 0.72, 31.8], [-4.25, 4.14, 30.3], [-2.77, 2.45, 29.94], [-4.24, 1.95, 28.47], [-5.69, 0.31, 28.13], [-1.3, 7.15, 39.53], [-2.77, 5.61, 39.24], [-1.29, 5.03, 37.71], [-1.29, -0.54, 37.43], [-2.77, -1.07, 35.84], [-1.29, 5.08, 35.54], [-2.77, 4.57, 33.98], [-2.77, -1.0, 33.67], [-1.29, 6.29, 32.11], [-2.77, 4.63, 31.82], [-2.77, 0.22, 30.22], [-1.3, 6.34, 29.93], [-2.77, 5.83, 28.4], [-4.28, 4.19, 28.13], [-7.19, -0.65, 39.53], [-1.29, 1.71, 39.24], [-7.19, -2.77, 37.71], [-7.19, -0.54, 37.43], [-1.29, 2.83, 35.84], [-7.19, -2.72, 35.54], [-1.29, 0.66, 33.98], [-1.29, 2.9, 33.67], [-7.19, -1.51, 32.12], [-1.3, 0.72, 31.8], [-1.29, 4.14, 30.3], [-7.19, -1.45, 29.94], [-1.3, 1.95, 28.47], [-2.78, 0.3, 28.07], [-5.72, 3.25, 39.53], [-7.19, 1.71, 39.24], [-5.72, 1.13, 37.71], [-5.72, 3.36, 37.43], [-7.19, 2.83, 35.84], [-5.72, 1.18, 35.54], [-7.19, 0.66, 33.98], [-7.19, 2.9, 33.67], [-5.72, 2.39, 32.11], [-7.19, 0.73, 31.81], [-7.21, 4.13, 30.23], [-5.72, 2.45, 29.94], [-7.18, 1.92, 28.4], [-1.28, 4.19, 28.13], [-4.24, -0.65, 39.53], [-5.71, -2.19, 39.24], [-4.24, 5.03, 37.71], [-4.24, -0.54, 37.43], [-5.72, -1.07, 35.84], [-4.24, 5.08, 35.54], [-5.72, 4.57, 33.98], [-5.72, -1.0, 33.67], [-4.24, -1.51, 32.11], [-5.72, 4.63, 31.81], [-5.7, 0.23, 30.23], [-4.24, -1.47, 29.92], [-5.75, -1.97, 28.39], [-7.23, -3.58, 28.13]], "largest_force_eV_per_A": 0.17}, "notes_on_the_results": {"warnings": ["The Fermi level has reached r²SCAN's own conduction band, whose carriers hold it back, so the barriers are less sure. The edges are read just behind the relaxed atoms."]}, "run_times": ["structure search with the learned potential PET-MAD and D3 (166 atoms): 375 s on 16 vCPUs (AMD EPYC).", "r²SCAN+rVV10 potentials and edges of a bulk crystal in our DFT code (16 atoms): 6 s on 16 vCPUs (AMD EPYC).", "HSE06 band edges of a bulk crystal in our DFT code (16 atoms): 13 s on 16 vCPUs (Intel Xeon).", "r²SCAN+rVV10 relaxation of a slab in our DFT code, 3 runs (70 to 166 atoms): 47 to 751 s each on 16 vCPUs (AMD EPYC).", "r²SCAN+rVV10 single point of a slab in our DFT code (166 atoms): 216 s on 60 vCPUs (Intel Xeon).", "r²SCAN+rVV10 single point of a slab in our DFT code, 2 runs (70 to 96 atoms): 66 to 109 s each on 16 vCPUs (AMD EPYC)."]}